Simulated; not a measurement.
{"formula": "Bi6MgO4(AsO4)4", "space_group": "P-1", "property": "Bader charges", "method": {"name": "r²SCAN, with Bader's analysis of the density", "program": "our DFT code", "known_error": "In our tests on over 100 crystals, our DFT code's and VASP's mean charges of an element differed by 0.01 e in the median, and by about 0.3 e at most, in perchlorates, where our DFT code's match a calculation with all the electrons."}, "notes": ["Sites are numbered by element in the order of the structure's list, and are given only where an element's atoms differ by 0.05 e or more.", "A Bader charge is not an oxidation state: in a salt it's usually smaller, and in an alloy it also counts how the atoms share the space.", "Our own script averages the atoms' charges, and gives any maximum of the density on a bond between two like atoms of a non-metal or metalloid to those atoms.", "The values leave out spin–orbit coupling.", "The remaining notes are on the crystal's structure and ground state.", "With spin–orbit coupling a gap in r²SCAN is usually too narrow, so it needn't be nearer the real one than the gap without."], "caution": "The crystal's structure or ground state is in some doubt; see the notes after the results.", "structure": {"cell": {"a": 7.011, "b": 7.746, "c": 9.523, "alpha": 105.96, "beta": 94.47, "gamma": 113.87}, "sites": [["Bi", "2i", 0.1948, 0.7, 0.675], ["Bi", "2i", 0.3505, 0.1369, 0.5223], ["Bi", "2i", 0.4244, 0.7895, 0.0723], ["Mg", "1a", 0, 0, 0], ["As", "2i", 0.0578, 0.2562, 0.7743], ["As", "2i", 0.3214, 0.3708, 0.241], ["O", "2i", 0.0707, 0.8175, 0.4057], ["O", "2i", 0.0744, 0.2039, 0.2445], ["O", "2i", 0.1003, 0.8432, 0.1145], ["O", "2i", 0.1638, 0.51, 0.8407], ["O", "2i", 0.2522, 0.1797, 0.7605], ["O", "2i", 0.3213, 0.2662, 0.0586], ["O", "2i", 0.335, 0.6022, 0.2929], ["O", "2i", 0.3494, 0.8984, 0.8891], ["O", "2i", 0.445, 0.9613, 0.6257], ["O", "2i", 0.4774, 0.6218, 0.6435]], "relaxed_in": "r²SCAN", "starting_structure": "a guess, made by putting other elements into another crystal's structure, and relaxing or resizing it with learned potentials"}, "values": {"mean_charges_e": {"Bi": 2.03, "Mg": 1.79, "As": 2.8, "O": -1.26}, "charges_of_unlike_sites_e": {"Bi1": 1.99, "Bi2": 2.0, "Bi3": 2.09, "O1": -1.26, "O2": -1.29, "O3": -1.3, "O4": -1.25, "O5": -1.25, "O6": -1.3, "O7": -1.23, "O8": -1.21, "O9": -1.22, "O10": -1.26}, "mean_basin_volumes_Å3": {"Bi": 19.0, "Mg": 5.4, "As": 7.8, "O": 14.7}}, "ground_state": {"method": "r²SCAN", "program": "our DFT code", "energy_above_hull_meV_per_atom": 0, "magnetic_order": "none"}, "notes_on_the_results": {"notes": ["The remaining notes are on the crystal's structure and ground state.", "The ground state's band edges weren't searched for again with spin–orbit coupling, so its gap with that may be too wide.", "Without spin–orbit coupling, a wide gap in r²SCAN of an oxide of Bi is typically within about 10% of the measured edge of absorption."]}, "run_times": {"this_property": ["Our DFT code, r²SCAN single point with Bader charges (31 atoms, 100 k-points): 28 s on 16 vCPUs (AMD EPYC)."]}}